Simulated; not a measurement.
{"formula": "LaEu3Al8", "space_group": "R3m", "property": "Bader charges", "method": {"name": "r²SCAN, with Bader's analysis of the density", "program": "our DFT code", "known_error": "In our tests on over 100 crystals, our DFT code's and VASP's mean charges of an element differed by 0.01 e in the median, and by about 0.3 e at most, in perchlorates, where our DFT code's match a calculation with all the electrons."}, "notes": ["A Bader charge is not an oxidation state: in a salt it's usually smaller, and in an alloy it also counts how the atoms share the space.", "Our own script averages the atoms' charges, and gives any maximum of the density on a bond between two like atoms of a non-metal or metalloid to those atoms.", "Electrons between the atoms, as in an electride, count as an atom's unless the density has a maximum there.", "The remaining notes are on the crystal's structure and ground state.", "r²SCAN puts Eu's filled 4f levels too high, which narrows the gap of a compound of divalent Eu or closes it, and its volume can be 5% too small.", "r²SCAN can choose the wrong magnetic order in a metal."], "caution": "The crystal's structure or ground state is in some doubt; see the notes after the results.", "values": {"mean_charges_e": {"La": 1.1, "Eu": 1.06, "Al": -0.54}, "mean_basin_volumes_Å3": {"La": 23.7, "Eu": 20.6, "Al": 22.0}}, "structure": {"cell": {"a": 5.701, "c": 27.912}, "sites": [["La", "3a", 0, 0, 0], ["Eu", "3a", 0, 0, 0.1254], ["Eu", "3a", 0, 0, 0.4999], ["Eu", "3a", 0, 0, 0.6243], ["Al", "3a", 0, 0, 0.3122], ["Al", "3a", 0, 0, 0.8126], ["Al", "9b", 0.1669, 0.8331, 0.396], ["Al", "9b", 0.1665, 0.8335, 0.8955]], "relaxed_in": "r²SCAN", "starting_structure": "a guess, made by putting other elements into another crystal's structure, and relaxing or resizing it with learned potentials"}, "ground_state": {"method": "r²SCAN", "program": "our DFT code", "energy_above_hull_meV_per_atom": 0, "magnetic_order": "ferrimagnetic", "kind_of_order_is_decided_in_this_method": false}, "notes_on_the_results": {"notes": ["The remaining notes are on the crystal's structure and ground state.", "The magnetic order is undecided, since the lowest states are too close to rank with confidence."]}, "run_times": {"this_property": ["Our DFT code, r²SCAN single point with Bader charges (12 atoms, 392 k-points, spin-polarised): 52 s on 16 vCPUs (Intel Xeon)."]}}